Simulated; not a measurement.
{"material": "I-42m Cu₂HgGeS₄(110) on R-3m KErTe₂(10-14)", "family": "junctions of semiconductors and insulators", "design": {"substrate": "KErTe2", "film": "Cu2HgGeS4", "fit": 1}, "method": "One abrupt interface between two stoichiometric slabs in vacuum, at 0 K, with the film strained to the substrate. Indices are on the axes of each space group's standard setting. Each crystal was relaxed beforehand in r²SCAN+rVV10 in VASP. The learned potential PET-MAD ranked its faces and endings, and with D3 chose the arrangement, and but for magnetic metals and some other magnets set the film's thinning and inner displacements and each slab's far face, which DFT holds as they are. r²SCAN+rVV10 in our DFT code (PAW, 480 eV, dipole correction) relaxed up to 6 Å on each side of the interface, and the same atoms of each slab alone, for up to three pairs of endings. The values are those of the pair with the highest work of separation less the cost of its two cuts, which is the potential's less what the bare slabs gain in DFT. Band edges are those of the unstrained bulk crystals in HSE06, plus any spin–orbit shift from r²SCAN in VASP, lined up by the atoms' potentials in each slab's middle, and followed to the interface along any field there.", "check_against_measurements": {"summary": "The valence offsets were compared with published measurements on 103 pairs, whatever face was measured, and the conduction offsets on 40, many of them derived from measured gaps. They were 0.91 and 0.93 eV off (root mean square). Half of the valence offsets were within 0.38 eV, but 19 missed by over 1 eV, and the worst by 3.9 eV. Sorted afterwards, those with a face that is said to be made neutral by a partly filled plane, or with a warning of a field, did no better than predicting no change, and those with a gap of over 6 eV were about 1.2 eV off. The work and the dipole are unchecked. About a fifth of the library was added after this comparison: most of its magnets, ordered alloys and semimetals, every crystal of over 24 atoms, and those with Pr, Nd or a noble gas.", "properties": {"valence offset": {"bar": "missed, with a mean error in a change of 0.92 eV, against a bar of 0.35 and 1.76 for predicting no change", "least_change_taken_as_resolved": "0.95 eV"}, "conduction offset": {"bar": "missed, with a mean error in a change of 0.70 eV, against a bar of 0.35 and 1.42 for predicting no change", "least_change_taken_as_resolved": "0.95 eV"}}}, "known_limit": "Where our DFT code holds a lanthanide's 4f shell in the core, it uses pslibrary's PAW files with an added f projector. That projector was set by agreement with VASP, so a repeat in VASP isn't wholly independent. Our DFT code often warns that a k-mesh, which is shifted off Γ, lacks the crystal's symmetry. For 107 bulk crystals with that warning, the HSE06 gaps were within 0.1 eV of VASP's. Its effect on the slabs is untested.", "warnings": ["Spin–orbit coupling may close or invert Cu₂HgGeS₄'s gap, which these edges don't allow for, so they may be out by a few tenths of an eV.", "The 4f electrons of Er are held in the core, as for a trivalent atom, by pslibrary's PAW files with an added f projector that was set by agreement with VASP.", "Nothing tests how far the two crystals would react in time, or whether this interface could be grown. Other faces, endings or oxygen contents can give very different values."], "caution": "Some of these results are doubtful; see the notes after them.", "substrate": {"formula": "KErTe2", "space_group": "R-3m", "lattice_lengths_A": [4.428, 4.428, 24.321], "face": "(10-14)", "cells_in_the_ending": 1, "outer_planes_before_relaxing": "KErTe, Te at 0.3 Å", "on_the_relaxed_bare_face": "each element's outermost atom lies at a depth of 0.0 Å for Te, 0.1 Å for K and 0.5 Å for Er", "hse06_gap_eV": 1.65, "r2scan_rvv10_gap_without_spin_orbit_coupling_eV": 1.6, "spin_orbit_coupling_included": true, "bare_ionisation_energy_eV": 4.56, "bare_electron_affinity_eV": 2.91}, "film": {"formula": "Cu2HgGeS4", "space_group": "I-42m", "lattice_lengths_A": [5.491, 5.491, 10.44], "face": "(110)", "cells_in_the_ending": 1, "outer_planes_before_relaxing": "CuS, HgGeS₂ at 1.9 Å (the cut goes through a plane of Cu₂S₂, and leaves it partly filled, with CuS)", "on_the_relaxed_bare_face": "each element's outermost atom lies at a depth of 0.0 Å for S, 0.9 Å for Cu, 1.8 Å for Ge and 2.3 Å for Hg", "note": "The lattice lengths are the unstrained crystal's, and the bare levels the strained film's.", "hse06_gap_eV": 1.08, "r2scan_rvv10_gap_without_spin_orbit_coupling_eV": 0.31, "spin_orbit_coupling_included": true, "bare_ionisation_energy_eV": 6.06, "bare_electron_affinity_eV": 4.97}, "fit": "3 cells of Cu₂HgGeS₄(110) on 3 of KErTe₂(10-14), with [001] along [3-2-1-1], in 127.3 Å² and 216 atoms; the film is strained by +4.1% and +0.6% in the plane and −1.5% along its normal", "values": {"valence_offset_eV": -0.44, "conduction_offset_eV": -1.01, "work_of_separation_J_per_m2": 0.5, "shortest_distance_across_A": 2.5, "interface_dipole_eV": 1.06, "alignment": "staggered (type II), with the lower conduction edge in Cu₂HgGeS₄ and the higher valence edge in KErTe₂"}, "standard_errors": {}, "definitions": {"valence_offset_eV": "The film's valence edge less the substrate's.", "conduction_offset_eV": "The film's conduction edge less the substrate's.", "work_of_separation_J_per_m2": "The energy to part the interface into two relaxed slabs, with the film still strained.", "shortest_distance_across_A": "The shortest distance between an atom of the substrate and one of the film.", "interface_dipole_eV": "How far joining raises the film's levels against the substrate's, from where a common vacuum level puts them."}, "search": ["the learned potential PET-MAD, with D3's dispersion, relaxed 32 placings, and has a work of separation of 0.50 J/m² for this one", "KErTe₂ ends, before relaxing and in one cell of its face, in KErTe, Te at 0.3 Å", "Cu₂HgGeS₄ ends, before relaxing and in one cell of its face, in CuS, HgGeS₂ at 1.9 Å (the cut goes through a plane of Cu₂S₂, and leaves it partly filled, with CuS)", "the potential has no spin, and was given Y in place of Er"], "other_endings": [], "bonding": "shortest distance across 2.50 Å (Cu–Te, the film's atom first); contacts within 1.17 times their covalent radii and 0.7 Å of both atoms' shortest: Cu–Te 2.4 per nm² at 2.50–2.63 Å, S–Er 1.6 per nm² at 2.70–2.74 Å, Hg–Te 0.8 per nm² at 2.96 Å, S–K 3.1 per nm² at 2.99–3.51 Å, Cu–Er 0.8 per nm² at 3.11 Å", "structure": {"cell_A": [[4.428, 9.585, 0.0], [-8.857, 9.585, 0.0], [0.0, 0.0, 56.0]], "symbols": "Te K Er Te Te K Er Te Te K Er Te Te K Er Te Te K Er Te Te K Er Te Te K Er Te Te K Er Te Te K Er Te Te K Er Te Te K Er Te Te K Er Te Te K Er Te Te K Er Te Te K Er Te Te K Er Te Te K Er Te Te K Er Te Cu S Hg Ge S S S Cu Cu S Hg Ge S S S Cu Cu S Hg Ge S S S Cu Cu S Hg Ge S S S Cu Cu S Hg Ge S S S Cu Cu S Hg Ge S S S Cu Cu S Hg Ge S S S Cu Cu S Hg Ge S S S Cu Cu S Hg Ge S S S Cu Cu S Hg Ge S S S Cu Cu S Hg Ge S S S Cu Cu S Hg Ge S S S Cu Cu S Hg Ge S S S Cu Cu S Hg Ge S S S Cu Cu S Hg Ge S S S Cu Cu S Hg Ge S S S Cu Cu S Hg Ge S S S Cu Cu S Hg Ge S S S Cu", "substrate_atoms": 72, "positions_from_the_learned_potential_A": [[-4.43, 11.54, 7.19], [-6.64, 8.83, 7.33], [-2.22, 13.52, 7.71], [-4.43, 6.11, 7.59], [-2.22, 13.6, 10.68], [0.0, 10.93, 10.67], [-4.43, 6.19, 10.69], [-6.64, 8.3, 10.86], [-4.43, 15.7, 13.81], [-2.21, 13.03, 13.99], [-6.64, 8.24, 13.99], [-0.0, 10.36, 14.16], [-6.64, 8.17, 17.06], [-4.43, 5.49, 17.23], [-0.0, 10.29, 17.23], [-2.21, 12.4, 17.41], [-4.43, 10.21, 20.34], [-6.62, 7.58, 20.37], [-2.26, 12.34, 20.48], [-4.41, 4.86, 20.49], [-2.21, 12.34, 23.53], [-4.31, 9.76, 24.1], [-4.19, 14.64, 23.69], [-6.46, 7.16, 23.63], [0.0, 1.96, 7.19], [2.22, 8.83, 7.33], [-6.64, 13.52, 7.71], [-4.43, 15.69, 7.59], [-6.65, 13.6, 10.68], [-4.43, 10.93, 10.67], [-4.43, 15.78, 10.69], [2.21, 8.3, 10.86], [0.0, 6.12, 13.81], [-6.64, 13.03, 13.99], [2.21, 8.24, 13.99], [-4.43, 10.36, 14.16], [2.21, 8.17, 17.06], [-4.43, 15.08, 17.23], [-4.43, 10.29, 17.23], [-6.64, 12.4, 17.41], [0.02, 0.62, 20.37], [2.2, 7.57, 20.61], [-6.62, 12.38, 20.57], [-4.43, 14.56, 20.58], [-6.39, 12.42, 23.61], [-8.65, 9.65, 24.25], [-0.05, 4.49, 24.11], [2.1, 6.89, 24.61], [0.0, 11.54, 7.19], [-2.21, 8.83, 7.33], [-2.22, 3.94, 7.71], [-0.0, 6.11, 7.59], [-2.22, 4.01, 10.68], [0.0, 1.35, 10.67], [-0.0, 6.19, 10.69], [-2.22, 8.3, 10.86], [-4.43, 6.12, 13.81], [-2.21, 3.45, 13.99], [-2.21, 8.24, 13.99], [-0.0, 0.77, 14.16], [-2.21, 8.17, 17.06], [-0.0, 5.49, 17.23], [-0.0, 0.7, 17.23], [-2.21, 2.82, 17.41], [-0.02, 10.17, 20.31], [-2.24, 7.54, 20.47], [-2.19, 2.7, 20.51], [-0.01, 4.87, 20.91], [1.96, 12.15, 23.54], [-0.1, 9.52, 23.8], [-0.13, 14.47, 23.46], [-2.2, 6.62, 23.77], [-7.23, 9.69, 47.96], [-5.45, 10.45, 48.81], [-2.26, 16.57, 46.54], [2.41, 8.27, 46.96], [-4.18, 18.29, 46.67], [-4.29, 7.2, 46.95], [-5.49, 10.23, 45.12], [-5.6, 14.7, 44.96], [-1.87, 13.19, 44.91], [-3.28, 15.02, 44.77], [2.58, 8.33, 43.01], [-2.63, 16.3, 43.02], [-4.83, 7.27, 43.02], [-3.71, 18.3, 43.02], [-3.26, 14.99, 41.29], [-7.78, 9.93, 41.1], [-5.56, 14.73, 41.11], [-5.47, 10.2, 40.92], [-2.59, 16.32, 39.19], [2.54, 8.31, 39.19], [-4.1, 18.45, 39.19], [-4.45, 7.12, 39.19], [-5.47, 10.2, 37.46], [-5.56, 14.73, 37.27], [-7.78, 9.93, 37.28], [-3.26, 14.99, 37.09], [2.58, 8.33, 35.36], [-2.63, 16.3, 35.37], [-4.83, 7.27, 35.36], [-3.71, 18.3, 35.36], [-3.26, 14.99, 33.64], [-7.78, 9.93, 33.45], [-5.56, 14.73, 33.46], [-5.47, 10.2, 33.27], [-2.59, 16.32, 31.54], [2.54, 8.31, 31.54], [-4.1, 18.45, 31.54], [-4.45, 7.12, 31.54], [-5.52, 10.17, 29.78], [-5.55, 14.8, 29.67], [-1.87, 13.16, 29.64], [-3.25, 15.03, 29.51], [2.51, 8.01, 27.34], [-2.74, 16.24, 27.66], [-4.89, 7.22, 27.62], [-3.75, 18.23, 27.56], [-3.47, 14.64, 26.28], [-3.42, 7.1, 25.95], [-1.33, 12.88, 47.96], [0.45, 13.65, 48.81], [-0.78, 10.18, 46.54], [-4.97, 11.47, 46.96], [-2.7, 11.9, 46.67], [1.61, 10.39, 46.95], [0.42, 13.42, 45.12], [-4.12, 8.31, 44.96], [-0.4, 6.8, 44.91], [-1.8, 8.63, 44.77], [-4.8, 11.53, 43.01], [-1.15, 9.91, 43.02], [1.07, 10.47, 43.02], [-2.23, 11.91, 43.02], [-1.78, 8.6, 41.29], [-1.87, 13.13, 41.1], [-4.09, 8.34, 41.11], [0.43, 13.39, 40.92], [-1.11, 9.93, 39.19], [-4.84, 11.51, 39.19], [-2.62, 12.06, 39.19], [1.46, 10.31, 39.19], [0.43, 13.39, 37.46], [-4.09, 8.34, 37.27], [-1.87, 13.13, 37.28], [-1.78, 8.6, 37.09], [-4.8, 11.53, 35.36], [-1.15, 9.91, 35.37], [1.07, 10.47, 35.36], [-2.23, 11.91, 35.36], [-1.78, 8.6, 33.64], [-1.87, 13.13, 33.45], [-4.09, 8.34, 33.46], [0.43, 13.39, 33.27], [-1.11, 9.93, 31.54], [-4.84, 11.51, 31.54], [-2.62, 12.06, 31.54], [1.46, 10.31, 31.54], [0.45, 13.39, 29.78], [-4.13, 8.3, 29.57], [-0.39, 6.76, 29.63], [-1.81, 8.62, 29.5], [-4.42, 11.74, 28.12], [-1.22, 9.95, 27.76], [1.07, 10.33, 27.68], [-2.05, 12.04, 27.66], [-1.93, 8.86, 26.05], [2.01, 11.52, 26.09], [0.15, 6.49, 47.96], [1.93, 7.26, 48.81], [0.7, 3.79, 46.54], [-3.49, 5.08, 46.96], [-1.23, 5.51, 46.67], [-5.77, 13.59, 46.95], [1.89, 7.03, 45.12], [1.78, 11.51, 44.96], [-7.78, 10.0, 44.91], [-0.32, 2.24, 44.77], [-3.33, 5.14, 43.01], [0.33, 3.52, 43.02], [-6.31, 13.66, 43.02], [-0.76, 5.52, 43.02], [-0.3, 2.21, 41.29], [-0.4, 6.74, 41.1], [1.82, 11.53, 41.11], [1.91, 7.0, 40.92], [0.36, 3.54, 39.19], [-3.36, 5.12, 39.19], [-1.14, 5.67, 39.19], [-5.92, 13.51, 39.19], [1.91, 7.0, 37.46], [1.82, 11.53, 37.27], [-0.4, 6.74, 37.28], [-0.31, 2.21, 37.09], [-3.33, 5.14, 35.36], [0.33, 3.52, 35.37], [-6.31, 13.66, 35.36], [-0.76, 5.52, 35.36], [-0.3, 2.21, 33.64], [-0.4, 6.74, 33.45], [1.82, 11.53, 33.46], [1.91, 7.0, 33.27], [0.36, 3.54, 31.54], [-3.36, 5.12, 31.54], [-1.14, 5.67, 31.54], [-5.92, 13.51, 31.54], [1.91, 7.05, 29.76], [1.77, 11.47, 29.57], [-7.86, 9.8, 29.52], [-0.35, 2.15, 29.52], [-3.05, 5.29, 27.96], [0.32, 3.54, 27.91], [-6.32, 13.54, 27.88], [-0.59, 5.59, 27.65], [-0.27, 2.54, 26.05], [-5.7, 15.01, 26.35]], "relaxed_positions_A": [[-4.43, 11.54, 7.19], [-6.64, 8.83, 7.33], [-2.22, 13.52, 7.71], [-4.43, 6.11, 7.59], [-2.22, 13.6, 10.68], [0.0, 10.93, 10.67], [-4.43, 6.19, 10.69], [-6.64, 8.3, 10.86], [-4.43, 15.7, 13.81], [-2.21, 13.03, 13.99], [-6.64, 8.24, 13.99], [0.0, 10.36, 14.16], [-6.64, 8.17, 17.06], [-4.43, 5.49, 17.23], [0.0, 10.29, 17.23], [-2.21, 12.4, 17.41], [-4.43, 10.23, 20.32], [-6.62, 7.58, 20.37], [-2.25, 12.33, 20.45], [-4.41, 4.82, 20.46], [-2.2, 12.32, 23.49], [-4.29, 9.7, 24.03], [-4.18, 14.59, 23.66], [-6.47, 7.09, 23.63], [0.0, 1.96, 7.19], [2.22, 8.83, 7.33], [-6.64, 13.52, 7.71], [-4.43, 15.69, 7.59], [-6.65, 13.6, 10.68], [-4.43, 10.93, 10.67], [-4.43, 15.78, 10.69], [2.21, 8.3, 10.86], [0.0, 6.12, 13.81], [-6.64, 13.03, 13.99], [2.21, 8.24, 13.99], [-4.43, 10.36, 14.16], [2.21, 8.17, 17.06], [-4.43, 15.08, 17.23], [-4.43, 10.29, 17.23], [-6.64, 12.4, 17.41], [0.02, 0.64, 20.35], [2.22, 7.57, 20.59], [-6.62, 12.37, 20.54], [-4.43, 14.53, 20.6], [-6.39, 12.42, 23.58], [-8.64, 9.65, 24.22], [-0.07, 4.43, 23.99], [2.1, 6.86, 24.58], [0.0, 11.54, 7.19], [-2.21, 8.83, 7.33], [-2.22, 3.94, 7.71], [-0.0, 6.11, 7.59], [-2.22, 4.01, 10.68], [0.0, 1.35, 10.67], [-0.0, 6.19, 10.69], [-2.22, 8.3, 10.86], [-4.43, 6.12, 13.81], [-2.21, 3.45, 13.99], [-2.21, 8.24, 13.99], [0.0, 0.77, 14.16], [-2.21, 8.17, 17.06], [0.0, 5.49, 17.23], [0.0, 0.7, 17.23], [-2.21, 2.82, 17.41], [-0.03, 10.19, 20.29], [-2.26, 7.54, 20.47], [-2.2, 2.69, 20.44], [-0.02, 4.83, 20.89], [1.95, 12.12, 23.49], [-0.12, 9.5, 23.75], [-0.13, 14.43, 23.38], [-2.22, 6.55, 23.79], [-7.23, 9.69, 47.95], [-5.45, 10.45, 48.79], [-2.25, 16.57, 46.52], [2.42, 8.28, 46.95], [-4.17, 18.3, 46.66], [-4.29, 7.2, 46.94], [-5.48, 10.23, 45.1], [-5.59, 14.71, 44.95], [-1.87, 13.2, 44.89], [-3.27, 15.02, 44.75], [2.58, 8.34, 43.0], [-2.62, 16.31, 43.01], [-4.83, 7.27, 43.0], [-3.7, 18.3, 43.0], [-3.25, 14.99, 41.28], [-7.77, 9.94, 41.09], [-5.56, 14.73, 41.1], [-5.47, 10.2, 40.91], [-2.58, 16.32, 39.18], [2.55, 8.32, 39.18], [-4.09, 18.46, 39.18], [-4.44, 7.12, 39.18], [-5.47, 10.2, 37.45], [-5.56, 14.73, 37.26], [-7.77, 9.94, 37.27], [-3.25, 14.99, 37.08], [2.58, 8.34, 35.35], [-2.62, 16.31, 35.35], [-4.83, 7.27, 35.35], [-3.7, 18.3, 35.35], [-3.25, 14.99, 33.62], [-7.77, 9.94, 33.43], [-5.56, 14.73, 33.44], [-5.47, 10.2, 33.25], [-2.58, 16.32, 31.52], [2.55, 8.32, 31.53], [-4.09, 18.46, 31.53], [-4.44, 7.12, 31.53], [-5.51, 10.2, 29.76], [-5.54, 14.79, 29.65], [-1.87, 13.15, 29.63], [-3.24, 15.03, 29.49], [2.5, 8.03, 27.27], [-2.74, 16.22, 27.63], [-4.91, 7.25, 27.62], [-3.75, 18.22, 27.56], [-3.48, 14.62, 26.27], [-3.41, 7.06, 25.99], [-1.33, 12.88, 47.95], [0.46, 13.65, 48.79], [-0.77, 10.18, 46.52], [-4.96, 11.47, 46.95], [-2.7, 11.91, 46.66], [1.62, 10.4, 46.94], [0.42, 13.42, 45.1], [-4.12, 8.32, 44.95], [-0.39, 6.81, 44.89], [-1.8, 8.63, 44.75], [-4.8, 11.53, 43.0], [-1.14, 9.92, 43.01], [1.07, 10.47, 43.0], [-2.23, 11.91, 43.0], [-1.78, 8.6, 41.28], [-1.87, 13.13, 41.09], [-4.08, 8.34, 41.1], [0.44, 13.4, 40.91], [-1.11, 9.93, 39.18], [-4.84, 11.51, 39.18], [-2.62, 12.07, 39.18], [1.46, 10.32, 39.18], [0.44, 13.4, 37.45], [-4.08, 8.34, 37.26], [-1.87, 13.13, 37.27], [-1.78, 8.6, 37.08], [-4.8, 11.53, 35.35], [-1.14, 9.92, 35.35], [1.07, 10.47, 35.35], [-2.23, 11.91, 35.35], [-1.78, 8.6, 33.62], [-1.87, 13.13, 33.43], [-4.08, 8.34, 33.44], [0.44, 13.4, 33.25], [-1.11, 9.93, 31.52], [-4.84, 11.51, 31.53], [-2.62, 12.07, 31.53], [1.46, 10.32, 31.53], [0.45, 13.39, 29.76], [-4.13, 8.31, 29.56], [-0.36, 6.77, 29.63], [-1.8, 8.62, 29.49], [-4.42, 11.79, 28.09], [-1.21, 9.93, 27.75], [1.08, 10.33, 27.67], [-2.04, 12.03, 27.65], [-1.91, 8.82, 26.04], [1.96, 11.49, 26.04], [0.15, 6.49, 47.95], [1.93, 7.26, 48.79], [0.7, 3.79, 46.52], [-3.49, 5.08, 46.95], [-1.22, 5.52, 46.66], [-5.77, 13.59, 46.94], [1.9, 7.03, 45.1], [1.79, 11.51, 44.95], [-7.77, 10.0, 44.89], [-0.32, 2.24, 44.75], [-3.32, 5.14, 43.0], [0.33, 3.53, 43.01], [-6.31, 13.66, 43.0], [-0.75, 5.52, 43.0], [-0.3, 2.21, 41.28], [-0.39, 6.74, 41.09], [1.82, 11.53, 41.1], [1.91, 7.01, 40.91], [0.37, 3.54, 39.18], [-3.36, 5.12, 39.18], [-1.14, 5.68, 39.18], [-5.92, 13.51, 39.18], [1.91, 7.01, 37.45], [1.82, 11.53, 37.26], [-0.39, 6.74, 37.27], [-0.3, 2.21, 37.08], [-3.32, 5.14, 35.35], [0.33, 3.53, 35.35], [-6.31, 13.66, 35.35], [-0.75, 5.52, 35.35], [-0.3, 2.21, 33.62], [-0.39, 6.74, 33.43], [1.82, 11.53, 33.44], [1.91, 7.01, 33.25], [0.37, 3.54, 31.52], [-3.36, 5.12, 31.53], [-1.14, 5.68, 31.53], [-5.92, 13.51, 31.53], [1.94, 7.07, 29.73], [1.78, 11.48, 29.55], [-7.84, 9.81, 29.5], [-0.34, 2.15, 29.5], [-3.07, 5.31, 27.94], [0.3, 3.55, 27.89], [-6.33, 13.55, 27.87], [-0.6, 5.6, 27.69], [-0.33, 2.59, 26.01], [-5.71, 15.0, 26.33]], "largest_force_eV_per_A": 0.024}, "notes_on_the_results": {"warnings": ["Cu₂HgGeS₄'s bare levels, and so the dipole, are those of its partly filled plane, and may be far from a real surface's. So may the line-up, where the crystals hardly bond.", "The joined cell has rearranged, moving an atom of Cu in Cu₂HgGeS₄ by 1.5 Å, and another search could end elsewhere."]}, "run_times": ["structure search with the learned potential PET-MAD and D3 (216 atoms): 374 s on 16 vCPUs (AMD EPYC).", "r²SCAN+rVV10 potentials and edges of a bulk crystal in our DFT code, 2 runs (4 to 8 atoms): 6 to 7 s each on 16 vCPUs (AMD EPYC).", "HSE06 band edges of a bulk crystal in our DFT code (4 atoms): 27 s on 16 vCPUs (AMD EPYC).", "HSE06 band edges of a bulk crystal in our DFT code (8 atoms): 14 s on 16 vCPUs (AMD EPYC).", "r²SCAN+rVV10 relaxation of a slab in our DFT code, 3 runs (72 to 216 atoms): 97 to 2,358 s each on 16 vCPUs (Intel Xeon).", "r²SCAN+rVV10 single point of a slab in our DFT code, 3 runs (72 to 216 atoms): 96 to 473 s each on 16 vCPUs (Intel Xeon)."]}